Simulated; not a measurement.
{"reaction": "PtCl2(CO)2 + N2O → PtOCl2(CO)2 + N2", "what": "Oxidation in the gas: N2O gives its O to the metal.", "about": "One reaction of two uncharged molecules in the gas. The first is a precursor for atomic layer or chemical vapour deposition, a fragment of one or the product of its earlier exchanges, and the other a co-reactant, etchant, by-product or radical that it may meet. Such reactions run where doses overlap, and are only analogues of those on a surface. The reaction was listed by rule, so the same pair may react faster in another way, and its molecules may never have been made. Each is taken as a monomer, though some, such as BH3 and many of Al's, dimerise. Formulas show which atoms are joined, and no multiple bonds.", "method": {"program": "PySCF 2.15.1, in Gaussian basis sets with density fitting. Elements beyond Kr have scalar-relativistic core potentials, and lighter ones no relativity.", "search": "The learned potential OrbMol-v2 searched each molecule's shapes, conformers and spins. It sought the path from random guesses with the bonds half made, and by drawing the free molecules together, and followed each saddle down on both sides. Isomers of one complex are taken to interconvert freely.", "structures": "The lowest few forms of each molecule and the lowest path's saddles were relaxed in ωB97X-D3(BJ), in def2-TZVP with def2-SVP on C and H. So were that path's intermediates, and the reactants' complex and the deepest one where the potential binds them by over 34 kJ/mol, in one whole spin. That functional also gave the harmonic vibrations (by finite differences), the dipoles, the Mayer bond orders and the Hirshfeld charges, whose free atoms are spherical, spin-restricted Hartree–Fock ones.", "energies": "Single points on those structures in def2-TZVPD, with no counterpoise correction. ωB97M-V is the main method, and each molecule has the spin that is lowest in it. Open shells are unrestricted, and so is a singlet saddle, pair's complex or molecule with a partly filled d shell, where ωB97X-D3(BJ) finds that lower. Those states were tested for stability only in that functional, from which the others start. The d⁰ molecules of Cr, Ru and Os were tested too, unless a doubt says otherwise, but are taken as open shells only where all four functionals prefer that by 8 kJ/mol or more, since exact exchange favours it. Other singlet molecules are restricted and untested. r²SCAN has no exact exchange, and usually puts barriers too low. Spin–orbit coupling is left out, but for the levels of free O, OH and halogen atoms, which are from separate first-order PBE0 runs in our DFT code.", "CCSD(T)": "On restricted Hartree–Fock orbitals with a frozen core, in def2-TZVPP, plus MP2's change on going to def2-QZVPP. It isn't extrapolated to a complete basis. Transition metals' outer s and p shells, and the d shells of Ga to Br and In to I, are correlated in these valence bases with no counterpoise correction, which overbinds their saddles and complexes (by up to 26 kJ/mol, or 39%, in a few tests in MP2).", "thermal_terms": "Ideal gases at 1 bar, of rigid rotors with unscaled harmonic vibrations, each in one conformer. The entropy of modes under about 100 cm⁻¹ is damped by Grimme's formula. All the methods share these terms.", "rates": "Transition-state theory from the free reactants over each saddle, with Eckart's tunnelling. That is in series with their meeting, as hard spheres 5 Å across, and with the products' parting, by detailed balance with such a meeting (or for a single product, with its falling apart at kT/h). They're forward rates, in the limit of high pressure, with any complex in a steady state. An error of 10 kJ/mol changes one eightfold at 300 °C. The shared entropies' error can be tenfold too, and isn't in the spread."}, "known_errors": ["Against measurements on small molecules, ωB97M-V missed three of our five marks. Its reaction enthalpies are off by 7 kJ/mol on average (8%) in 27 cases with no transition metal, which passed, and by 20 (24%) in 14 with one, which missed. Its 16 rates of abstraction are off threefold on average, which passed. Its 12 other rates are off twentyfold, and their changes between like cases by 106%, which missed. The worst are its only two of transition metals: Ti(NMe2)4 with NH3 is ten million times too slow, for no known reason, and Fe(CO)4 with H2, which changes spin, 20,000 times too fast. Its 20 activation energies are off by 7 kJ/mol (42%), which missed. In that order CCSD(T), which lacks that Ti case, is off by 6%, 16%, elevenfold, eightfold and 21%. Four more cases have no calculated rate. Nearly all the rates are of silanes and germanes, and none is of Mo, W, Ru, Rh or Ir, nor of an exchange between centres, a silylation, an addition to an oxo or a transfer of O.", "In 47 random cases with a rate, most of them small, a separate search from other random starts gave one over ten times higher in 1 (2%), by 300,000 times, and over ten times lower in 2.", "DFT refines only the potential's lowest saddle for a stage, unless that fails. "], "molecules": {"PtCl2(CO)2": {"spin": "singlet", "charges_e": ["Pt +0.33"], "dipole_D": 5.68, "symmetry_number": 2}, "N2O": {"spin": "singlet", "reacting_bonds": ["N–O 1.18 Å, order 1.74"], "charges_e": ["N +0.22"], "dipole_D": 0.16, "symmetry_number": 1}, "PtOCl2(CO)2": {"spin": "triplet", "other_spins_over_it_kJ_mol": {"singlet, as one determinant that mixes spins (⟨S²⟩ is 1.01 in ωB97M-V), so the pure spin's gap can be twice this": {"ωB97M-V": 7.7, "PW6B95-D3(BJ)": 8.0, "PBE0-D3(BJ)": 7.6, "r²SCAN-D4": 8.7}}, "reacting_bonds": ["Pt–O 1.90 Å, order 0.93"], "charges_e": ["Pt +0.44"], "dipole_D": 5.85, "symmetry_number": 1}, "N2": {"spin": "singlet", "dipole_D": 0.0, "symmetry_number": 2}}, "reaction_enthalpy_at_298_K_kJ_mol": {"ωB97M-V": 149.2, "PW6B95-D3(BJ)": 166.7, "PBE0-D3(BJ)": 179.7, "r²SCAN-D4": 165.3, "CCSD(T)": 153.1, "range": "30.5 kJ/mol, 19% of their mean size", "signs": "agree"}, "of_which_zero_point_kJ_mol": -11.8, "reaction_entropy_at_298_K_J_mol_K": 28.0, "ωB97M-V_reaction_free_energy_at_1_bar_kJ_mol": {"100 °C": 139.0, "200 °C": 136.5, "300 °C": 133.9, "400 °C": 131.3}, "paths": [{"whole_spin": "singlet", "tries": 584, "path": "The lowest found, which DFT didn't confirm whole, so it has no rate. A lower one may exist.", "stages": [{"no_saddle_in_DFT": "The potential has one between the reactants' complex and the products' complex. DFT converged one from it, but its descents didn't reach those minima.", "electronic_energy_of_the_potentials_saddle_over_the_free_reactants_kJ_mol": {"ωB97M-V": 245.1, "PW6B95-D3(BJ)": 260.2, "PBE0-D3(BJ)": 277.7, "r²SCAN-D4": 260.6, "range": "32.6 kJ/mol, 12% of their mean size", "signs": "agree"}}]}, {"whole_spin": "triplet", "tries": 728, "path": "The lowest found. A lower one may exist.", "stages": [{"saddle_between": "the reactants' complex and the products' complex, by descents in DFT", "imaginary_mode_cm-1": "738i", "enthalpy_over_the_free_reactants_at_298_K_kJ_mol": {"ωB97M-V": 313.6, "PW6B95-D3(BJ)": 310.6, "PBE0-D3(BJ)": 307.8, "r²SCAN-D4": 282.3, "CCSD(T)": 325.9, "range": "43.6 kJ/mol, 14% of their mean size", "signs": "agree"}, "of_which_zero_point_kJ_mol": -10.4, "entropy_at_298_K_J_mol_K": -119.4, "parting": ["N–O 1.32 Å, order 1.09"], "forming": ["Pt–O 2.09 Å, order 0.46"], "charge_on_the_first_reactants_atoms_e": 0.19, "spin_on_them": 1.39, "structure_Å": "Pt 0.00 0.00 0.00; C -1.87 -0.62 0.19; O -2.94 -0.93 0.36; C 0.19 -0.09 -1.95; O 0.25 -0.09 -3.08; Cl -0.83 2.29 -0.35; Cl 0.13 -0.13 2.29; N 2.09 2.27 1.46; N 2.46 1.52 0.69; O 2.01 0.54 -0.08"}]}], "rates": {"whole_spin": "triplet", "caution": "The singlet path has no rate, and may lie lower, so the real rate may be far higher than the one given.", "°C": [100, 200, 300, 400], "log10_rate_constant_cm3_per_molecule_and_s": {"ωB97M-V": [-56.5, -47.2, -41.1, -36.8], "PW6B95-D3(BJ)": [-56.1, -46.8, -40.8, -36.5], "PBE0-D3(BJ)": [-55.7, -46.5, -40.5, -36.3], "r²SCAN-D4": [-52.1, -43.7, -38.2, -34.3], "CCSD(T)": [-58.2, -48.5, -42.2, -37.7], "range": [6.1, 4.8, 4.0, 3.4]}, "ωB97M-V_log10_chance_per_collision": [-47.1, -37.8, -31.7, -27.4], "ωB97M-V_limited_at_300_°C_by": "a saddle", "ωB97M-V_tunnelling_factor_at_the_highest_saddle": [1.4, 1.2, 1.2, 1.1]}, "doubts": ["The singlet path has no rate, and may lie lower, so the real rate may be far higher than the one given.", "An open 5d shell has strong spin–orbit coupling, which is left out, and can move these energies by tens of kJ/mol.", "N2O's saddles are easily missed. In 49 such reactions of carbonyls, half as many tries again raised three rates (6%) by two to six powers of ten, so a far faster path may exist.", "Some of these results are doubtful; see the notes after them."], "notes_on_the_results": {"doubts": ["In ωB97X-D3(BJ) PtOCl2(CO)2 has a singlet form at least 398 kJ/mol lower, in which a new C–O bond has formed and a ligand has left the Pt, so it may not last.", "DFT didn't confirm the potential's lowest saddle for a stage of the triplet path, so the one given is from its next, which was up to 39 kJ/mol higher.", "The rate is the triplet path's, which the reactants in their lowest spins can reach only by a change of spin. That crossing wasn't calculated, and can make it far slower."]}, "run_times": ["search over shapes, conformers and spins, with the learned potential OrbMol-v2, 4 runs (2 to 8 atoms): 12 to 45 s each on 4 vCPUs (AMD EPYC, Intel Xeon).", "ωB97X-D3(BJ) relaxations and vibrations, and single points in four functionals, in PySCF, 2 runs (7 to 8 atoms): 2,332 to 4,940 s each on 16 vCPUs (AMD EPYC).", "ωB97X-D3(BJ) relaxations and vibrations, and single points in four functionals, in PySCF, 2 runs (2 to 3 atoms): 9 to 39 s each on 4 vCPUs (AMD EPYC).", "search for a reaction's path, with the learned potential OrbMol-v2, 6 runs (10 atoms): 437 to 773 s each on 16 vCPUs (AMD EPYC).", "ωB97X-D3(BJ) saddle search and vibrations, and single points in four functionals, in PySCF, 3 runs (10 atoms): 3,078 to 6,705 s each on 16 vCPUs (AMD EPYC).", "CCSD(T) in a triple-zeta basis, and MP2 in that and a quadruple-zeta one, in PySCF, 3 runs (8 to 10 atoms): 7,565 to 16,845 s each on 32 vCPUs (AMD EPYC).", "CCSD(T) in a triple-zeta basis, and MP2 in that and a quadruple-zeta one, in PySCF (7 atoms): 822 s on 16 vCPUs (AMD EPYC).", "CCSD(T) in a triple-zeta basis, and MP2 in that and a quadruple-zeta one, in PySCF, 2 runs (2 to 3 atoms): 11 to 19 s each on 4 vCPUs (AMD EPYC)."]}